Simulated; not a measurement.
{"series": "Substitutional Mn at the 1/2⟨110⟩ edge dislocation in fcc elements", "what_changes": "the host", "about": "These values are gathered from the members' own records, and the series may have further members that aren't given here. A pair of members is compared in the methods that have both. The methods disagree on it if two put it in opposite orders, each by more than any stated margin, and it's otherwise too close to tell if one is within that margin. Signs are counted likewise. A percentage is null where the mean size is within the margin. Agreement between methods doesn't show that they're right.", "quantities": [{"quantity": "the binding energy at the best place found, in eV (positive for attraction)", "methods_and_checks": ["Plane-wave PAW DFT, on periodic arrays of dislocations 1 to 4 nm apart. PBEsol relaxed the structures, or RPBE those of Fe, Co and Ni, and the other methods are single points. This kind of calculation narrowly missed its check against measurements. r²SCAN gave 9 of 13 bindings within a factor of 1.5 (median error 18%), while H in Al, N in Fe, O in Ta and Ag in Al were 36 to 70% too weak. Differences between like cases had 13 of 16 signs right, but a median error of 53%, where 50% was allowed. That covers only the hosts Al, Fe, Ni, Cu, Ag, Ta and W."], "members": [{"member": "Al", "PBEsol": 0.19, "r²SCAN": 0.01, "RPBE": 0.09}, {"member": "Ni"}, {"member": "Cu", "PBEsol": 0.11, "RPBE": 0.1}, {"member": "Rh", "r²SCAN": 0.14, "RPBE": 0.15}, {"member": "Pd", "note": "Its record lists doubts.", "PBEsol": 0.02, "RPBE": -0.02}, {"member": "Ag", "note": "Its record lists doubts.", "PBEsol": 0.01, "r²SCAN": -0.01, "RPBE": 0.0}, {"member": "Ir", "RPBE": 0.3}, {"member": "Pt", "note": "Its record lists doubts.", "PBEsol": -0.02, "r²SCAN": -0.06, "RPBE": -0.03}, {"member": "Au", "note": "Its record lists doubts.", "PBEsol": 0.02, "r²SCAN": 0.02, "RPBE": 0.03}]}]}